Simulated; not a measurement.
{"film": "amorphous In–Ga–Zn oxide (In:Ga:Zn = 1:1:4)", "defect": "one Cl in place of an O", "series": "Cl atoms in place of O in amorphous In–Ga–Zn oxide (In:Ga:Zn = 1:1:4), from site to site", "method": "Plane-wave PAW DFT in our DFT code, at the one k-point (¼, ¼, ¼) and at the film's own fixed lattice. r²SCAN found the structures, with the middle of a smooth cutoff at 330 eV in the searches and then at 540 eV. HSE06, DD-PBE0 and HISS are single points at those structures, at 510 eV. DD-PBE0 has 1/ε∞ = 0.272 of exact exchange, by the film's calculated ε∞, and HISS is a double range-separated hybrid. An even number of electrons was relaxed without spin, and then tested for a lower magnetic state in r²SCAN, but not in the hybrids. \"HSE06, relaxed\" is no single point, but has each structure converged again in HSE06. At each charge DFT relaxed starting structures about the site. Where a first round of those gave a form of the wanted sort, with an even number of electrons, a learned potential proposed more. The lowest form of that sort was taken, which needn't be the lowest in the cell. Where hops were searched, it then settled, step by step, into any lower minimum that it reaches with its charge kept, either over less than 0.2 eV or, if that minimum is no hop away, by a way no higher than its lowest hop. The film wasn't annealed about it. At +1 it's the ion Cl⁻ at the chosen O's site, or within 2.5 Å of it. At −1, r²SCAN searched for a form that traps two further electrons on metals, of which one lies within 4.2 Å of that site or of the ion. Where there is none, or the level (+1/−1) lies over the conduction edge, it's a shallow donor as far as this search shows, and any such trap is at most metastable. Its starts had the ion at or beside its site, so that form and level are for an ion that has had no time to diffuse away. Parting into a neutral vacancy and a distant ion is often lower, and is estimated apart, where both were calculated. That adds the vacancy's formation energy to that of the added ion that is its cell's lowest in r²SCAN, with no interaction or barrier. Charge 0 wasn't searched, since all three traps of one electron that we tested gave it to the band in a larger cell. A hop moves the defect by over 1.5 Å, or changes which anions are bonded to each other. It keeps its charge all the way, and in r²SCAN has a barrier back of at least 0.15 eV. Ways on which the charge leaves for a band weren't aimed at, and don't count. A move of under 2.5 Å counts only if the ion both loses a metal and gains one. Changing places with an O was hardly searched. A hop may only cross the void that it's in, and leaving that can take several times as much, so the lowest doesn't show how mobile it is. Its hops were aimed at places between the film's atoms. Most leave its own site vacant, though an O may move in. Those by way of a second vacancy, which may be far lower, weren't searched. A hop's barrier is r²SCAN's highest saddle over the start, with no zero-point energy or correction for images. Where it has several, those within 0.1 eV of that one were tested too, and some lower ones, as where its prefactor is large. Its rate adds the waiting time over any of them that lengthens the wait by a quarter or more in some method. An untested one may still be the slowest. A rate is along that one way, and counts no time in any minimum but the start. A hop's end may fall further. A single hop may be undone, so these aren't the activation energies of diffusion. Climbing-image nudged elastic bands (NEBs) ran towards the likeliest neighbouring minima. A saddle was sought at each hump, and any that converged was relaxed down both sides, until saddles, or NEBs with no hump, joined the two ends, or a few rounds had run. The lowest hops found are given, with each sort of end in turn. Rates are from harmonic transition-state theory with quantum modes and no thermal expansion, times Skodje and Truhlar's tunnelling factor for a parabolic barrier. A prefactor is one saddle's rate divided by exp(−barrier/kT), so it includes the zero-point energy, which the barrier leaves out. Every method's rate has r²SCAN's prefactor, in which any other mode within 15 cm⁻¹ of zero counts as 15. The modes are the whole cell's, at the lower cutoff. Structures and charges are r²SCAN's. A way that was still unjoined after a few rounds of NEBs was dropped, unless those put it under every joined hop, in which case more were run. In, Ga and Zn count as bonded to O, F or N within 2.65, 2.35 and 2.5 Å, and to Cl within 0.35 more. Two anions are bonded within 2.1 Å, or 2.3 with Cl. A metal's count of O leaves out an added O₂. Its bond to O is broken or made if it passes that length by 0.15 Å on both sides.", "film's_making": "The film is modelled by 6 cubic, periodic and stoichiometric cells of 156 atoms, with no surface and no hydrogen of their own. A learned potential cooled each from a melt, at 10 K/ps from 1,900 to 700 K, at no pressure. 2 more of this film's cells were dropped for beginning to crystallise. r²SCAN relaxed the cells to zero pressure, though a cube keeps a shear stress of about 1 GPa, and aged them: it put a vacancy (neutral, and +2) or a proton at each O, or a hydride beside each metal atom, relaxed, undid that and relaxed again, and kept any form that was over 0.04 eV lower with no O–O or metal–metal bond. A wider search can still find lower ones. A sputtered or ALD film isn't made so, and its structure may differ.", "known_errors": "At 14 sites of seven such defects in two compositions, r²SCAN's search was repeated with about twice the starts and paths. Two, of F and Cl in an O's place, found lower starts and hadn't ended. Of the others' 14 lowest barriers, eight stayed within 0.05 eV, and six fell, by 3 to 23%, so a lower hop is often missed. Converged again in cells four times as large, in r²SCAN at the lower cutoff, 13 barriers moved by 0.06 eV (root mean square; 4% of their mean), and one of them by about 20%. Another, which moves 26 atoms, didn't converge there. At the same structures, 94 r²SCAN barriers, none of them O₂'s, differed in VASP by 0.05 eV (root mean square; 4% of their mean), and the oxide ion's by 9%. Against the RPA at the same structures, 131 barriers of F, Cl, N₂ and the oxide ion differed by 8% in r²SCAN, 4% in HSE06, 5% in DD-PBE0 and 14% in HISS (root mean squares, over their mean of 1.3 eV). These defects' prefactors weren't tested, and nor was the harmonic approximation.", "lab_check": "We know of no measured barrier or rate that is surely this defect's, so these values are unchecked.", "cell": {"atoms": "In12 Ga12 Zn48 O84", "side_Å": 12.52, "film's_density_g/cm³": 5.7}, "site": "cell 4, site 130 (InZn2), an O that was chosen at random, apart from its cell's others, though its defect then led to a lower form of the cell", "charges": [{"charge": "+1", "start": {"it_is": "a chloride ion", "its_anions": [{"atom": "Cl", "its_metals_(and_how_many_O_each_has)": "Zn at 2.28 Å (3 O), Zn at 2.57 Å (3 O), In at 2.91 Å (5 O)", "Bader_charge_e": -0.68}]}, "search": "54 relaxations at neighbouring places, 11 NEBs and 7 saddles, some of which may be the same", "hops": [{"hop": "Cl moves to another place", "its_move_Å": 3.7, "its_metals": {"kept": "none", "lost": "InZn2", "gained": "InZn3"}, "from_its_site_at_the_start_and_the_end_Å": [0.6, 3.3], "an_O_ends_within_1_Å_of_where_it_was": false, "saddles_on_the_way": 3, "film's_change": {"furthest_move": "Cl by 3.70 Å", "move_over_0.5_Å": "1 Cl, 4 O and 3 Zn", "bonds_broken": "5 Zn–O", "bonds_made": "1 In–O and 5 Zn–O"}, "saddle": {"its_unstable_mode_moves_most": "Cl", "its_anions": [{"atom": "Cl", "its_metals_(and_how_many_O_each_has)": "Zn at 2.26 Å (3 O), Zn at 2.46 Å (4 O)", "Bader_charge_e": -0.66}], "atoms_within_3.5_Å_of_the_moving_Cl_xyz": "Cl 0.00 0.00 0.00; Zn -0.35 -0.16 2.22; Zn 1.42 -1.96 -0.43; O 0.49 1.09 -2.48; O -0.24 -2.79 0.54; Zn -0.69 -0.26 -2.90; O -0.96 1.65 2.33; O 2.64 -0.95 -1.52; In 2.45 1.01 -2.02; Zn 0.36 2.97 1.80", "imaginary_wavenumber_cm⁻¹": 36}, "end": {"it_is": "a chloride ion", "its_anions": [{"atom": "Cl", "its_metals_(and_how_many_O_each_has)": "Zn at 2.35 Å (3 O), Zn at 2.47 Å (3 O), Zn at 2.48 Å (3 O), In at 2.95 Å (4 O)", "Bader_charge_e": -0.65}]}, "end_over_the_start_eV": {"r²SCAN": 1.47, "HSE06": 1.56, "DD-PBE0": 1.55, "HISS": 1.51, "HSE06, relaxed": 1.58}, "barrier_eV": {"r²SCAN": 1.68, "HSE06": 1.74, "DD-PBE0": 1.73, "HISS": 1.66, "HSE06, relaxed": 1.75}, "barrier's_range_across_methods": {"eV": 0.1, "percent_of_their_mean": 6}, "zero-point_change_eV": 0.05, "rates": {"100 °C": {"prefactor_THz": 1.0, "log10_of_the_rate_per_second": {"r²SCAN": -10.6, "HSE06": -11.5, "DD-PBE0": -11.3, "HISS": -10.4, "HSE06, relaxed": -11.7}, "range_in_decades": 1.3}, "250 °C": {"prefactor_THz": 1.4, "log10_of_the_rate_per_second": {"r²SCAN": -4.0, "HSE06": -4.7, "DD-PBE0": -4.5, "HISS": -3.8, "HSE06, relaxed": -4.8}, "range_in_decades": 0.9}, "400 °C": {"prefactor_THz": 1.6, "log10_of_the_rate_per_second": {"r²SCAN": -0.3, "HSE06": -0.8, "DD-PBE0": -0.7, "HISS": -0.2, "HSE06, relaxed": -0.9}, "range_in_decades": 0.7}}}], "barriers_of_the_other_hops_that_were_found,_in_r²SCAN_at_the_lower_cutoff_eV": [2.08], "notes": ["While its hops were searched, it settled 0.28 eV under the first search's lowest form, in r²SCAN, and they start from there."]}], "note_on_the_runs": "A run of rough relaxations has up to four, with the time of all and the steps of the longest.", "run_times": ["rough r²SCAN relaxations of a search, in our DFT code, 15 runs (156 atoms): 205 to 1,131 s each on 4 vCPUs (AMD EPYC, AMD EPYC 9755, Intel Xeon).", "rough r²SCAN bands, with their saddles and descents, in our DFT code, 11 runs (156 atoms): 491 to 1,024 s each on 4 vCPUs (AMD EPYC, AMD EPYC 9755, Intel Xeon).", "r²SCAN saddle search and single point, in our DFT code (156 atoms): 339 s on 8 vCPUs (AMD EPYC 9755).", "single points in HSE06, DD-PBE0, HISS, with the search for lower states, in our DFT code, 2 runs (156 atoms): 38 to 42 s each on one H100.", "HSE06 saddle search and single point, in our DFT code (156 atoms): 27 s on one H100.", "r²SCAN relaxation and single point, in our DFT code (156 atoms): 213 s on 8 vCPUs (AMD EPYC 9755).", "HSE06 relaxation and single point, in our DFT code (156 atoms): 21 s on one H100.", "the whole cell's rough r²SCAN force constants, by finite differences, in our DFT code, 2 runs (156 atoms): 165 to 169 s each on one H100."]}